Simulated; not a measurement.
{"formula": "Y6GeSe4", "space_group": "Cmcm", "property": "orbital make-up of the electronic states", "method": {"name": "r²SCAN+rVV10, with Löwdin's projections of the states", "program": "our DFT code", "known_error": "In our tests on 61 crystals, our DFT code and VASP agreed within 0.05 eV on a centre and 1 point on a share nine times in ten, but another choice of orbitals often changes a share by 10 to 60% of itself, and typically moves a centre by 0.1 eV, or by 0.3 for an early metal's d and 0.7 for a metal's p."}, "notes": ["Our DFT code projects the states on free atoms' orbitals, made orthogonal by Löwdin's method, and our own script averages over energy, so counts and shares are approximate.", "A shell's centre is the mean energy of the middle 80% of its filled states, over all its element's atoms, and its marks are the means around their 10% and 90% points. Its count includes its share of the bonds, so a formally empty shell has one too.", "Energies are from the Fermi level, and states are counted down to −17 eV. A shell may have gaps between its marks, so its centre is a mean and needn't be a level. Weight in a distant band can pull a mark far out, and the centre too.", "Densities of states are of both spins, and are converged to about 5%, except beside narrow peaks and in dips. Those at the Fermi level are averaged over about 0.1 eV, so beside a steep edge they take in its tail.", "The rest of the states lies in shells that aren't named, such as most elements' outer s, or in no orbital, as between the atoms. Most metals' empty p shells aren't projected on, so their neighbours' counts and shares take in part of that weight.", "The d shell of Y is wide enough to take in part of the neighbours' states, so its weight in the filled states and at the Fermi level can be too high.", "These states are calculated without spin–orbit coupling, which would split Se 4p."], "caution": "The crystal's structure or ground state is in some doubt; see the notes after the results.", "structure": {"cell": {"a": 4.039, "b": 13.152, "c": 20.411}, "sites": [["Y", "4a", 0, 0, 0], ["Y", "4c", 0, 0.1708, 0.25], ["Y", "8f", 0, 0.2681, 0.5984], ["Y", "8f", 0, 0.4418, 0.1683], ["Ge", "4c", 0, 0.828, 0.25], ["Se", "8f", 0, 0.0841, 0.1253], ["Se", "8f", 0, 0.3574, 0.0371]], "relaxed_in": "r²SCAN+rVV10", "starting_structure": "a guess, made by putting other elements into a known structure and scaling its cell"}, "values": {"filled_shells": {"Y 4d": {"electrons_per_atom": 2.1, "centre_eV": -2.9, "lower_mark_eV": null, "upper_mark_eV": -0.3}, "Ge 4s": {"electrons_per_atom": 1.4, "centre_eV": -8.49, "lower_mark_eV": -8.8, "upper_mark_eV": -7.5}, "Ge 4p": {"electrons_per_atom": 3.2, "centre_eV": -2.28, "lower_mark_eV": -3.1, "upper_mark_eV": -1.3}, "Se 4p": {"electrons_per_atom": 4.6, "centre_eV": -4.99, "lower_mark_eV": -6.1, "upper_mark_eV": -4.0}}, "states_at_the_fermi_level_per_eV_per_atom": 0.53, "mean_states_per_eV_per_atom_in_ranges_from_the_fermi_level": {"−1.5 to 0 eV": 0.39, "−0.3 to 0 eV": 0.49, "0 to 0.3 eV": 0.61, "0 to 1.5 eV": 0.57}, "shares_at_the_fermi_level_percent": {"Y 4d": 84, "Se 4p": 5, "Ge 4p": 2, "the rest": 10}, "states_at_the_fermi_level_per_eV_per_atom_of_its_element": {"Y 4d": 0.81, "Ge 4s": 0.011, "Ge 4p": 0.097, "Se 4p": 0.069}}, "ground_state": {"method": "r²SCAN+rVV10", "program": "our DFT code", "energy_above_hull_meV_per_atom": 56, "magnetic_order": "ferromagnetic", "kind_of_order_is_decided_in_this_method": false}, "notes_on_the_results": {"notes": ["Part of Y 4d lies far down, among the s bands, which pull its lower mark down to −9.1 eV, so that isn't given as a value.", "Within 1.5 eV of the Fermi level the density of states, per eV and atom and averaged over about 0.1 eV, is highest (0.80) at the upper end of that range. Within 1.5 eV of the Fermi level it is lowest (0.13) at the lower end of that range.", "The remaining notes are on the crystal's structure and ground state.", "The magnetic order is undecided, since a rougher run with opposed spins, which are slight within the atomic spheres, ended near or below parallel spins and wasn't followed up. DFT often gives a metal weak moments that the real one lacks, so this one's may not be real."]}, "run_times": {"this_property": ["Our DFT code, r²SCAN+rVV10 single point with density of states (22 atoms, 243 k-points, 1,156-point k-mesh for the density of states, spin-polarised): 5.3 min on 16 vCPUs (AMD EPYC)."]}}